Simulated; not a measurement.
{"formula": "Ba2GdAlSe5", "space_group": "P-1", "property": "magnetic ground state among collinear orders", "method": {"name": "r²SCAN+rVV10", "program": "dft", "known_error": "On compounds whose moments are Gd's in our tests, it told rightly whether a magnet has a net moment or is an antiferromagnet in 74 of 88, and gave a net moment to 14 of the 68 antiferromagnets. Its competing phases and elements may have used any of our builds. Put on one zero, their energies agreed within 0.13 meV per atom in nine of ten, but about one magnetic run in fifty ended in another state."}, "notes": ["The moments are spins alone, and a site's is that within a sphere whose radius is about 0.4 of its atom's shortest bond.", "The gap in r²SCAN+rVV10 is typically 20 to 30% too narrow, by our tests."], "caution": "Some of these results are doubtful; see the notes after them.", "values": {"magnetic_order": "antiferromagnetic", "kind_of_order_is_decided_in_this_method": true, "net_moment_μB_per_formula_unit": 0.0, "site_moments_μB": {"Gd": [6.98, -6.98]}, "list_of_orders": [{"order": "the ground state's order (spins opposed in all of the Gd–Gd pairs at 4.04 Å, all at 4.68 Å, all at 7.18 Å and all at 9.33 Å)", "energy_meV_per_magnetic_atom": -0.7}, {"order": "spins opposed in all of the Gd–Gd pairs at 4.04 Å, all at 4.68 Å, all at 7.18 Å and none at 9.33 Å", "energy_meV_per_magnetic_atom": -0.7}, {"order": "spins opposed in all of the Gd–Gd pairs at 4.04 Å, all at 4.68 Å, none at 7.18 Å and all at 9.33 Å", "energy_meV_per_magnetic_atom": -0.7}, {"order": "spins opposed in all of the Gd–Gd pairs at 4.04 Å, all at 4.68 Å, none at 7.18 Å and none at 9.33 Å", "energy_meV_per_magnetic_atom": -0.6}, {"order": "parallel spins", "energy_meV_per_magnetic_atom": 0}]}, "structure": {"cell": {"a": 7.296, "b": 8.729, "c": 9.452, "alpha": 103.65, "beta": 102.86, "gamma": 107.56}, "sites": [["Ba", "2i", 0.1312, 0.4759, 0.2907], ["Ba", "2i", 0.1642, 0.9918, 0.2961], ["Gd", "2i", 0.4977, 0.2305, 0.9976], ["Al", "2i", 0.3034, 0.371, 0.6889], ["Se", "2i", -0.009, 0.2409, 0.4938], ["Se", "2i", 0.2018, 0.9102, 0.9452], ["Se", "2i", 0.2086, 0.4061, 0.9231], ["Se", "2i", 0.4804, 0.6478, 0.6861], ["Se", "2i", 0.4881, 0.1875, 0.6829]], "relaxed_in": "r²SCAN+rVV10", "starting_structure": "a guess, made by putting other elements into another crystal's structure, and relaxing or resizing it with learned potentials"}, "ground_state": {"method": "r²SCAN+rVV10", "program": "dft", "energy_above_hull_meV_per_atom": 0}, "notes_on_the_results": {"notes": ["By their coarse meshes of k-points, the list's energies can be several meV off.", "The lowest orders that were compared lie within 1 meV per magnetic atom of each other, so in this method the crystal would order only below about 10 K, if at all, unless other pairs of spins couple more strongly.", "Spins are opposed in all of the Gd–Gd pairs at 4.04 Å and in all at 4.68 Å. The spins form alternating (010) layers, 3.6 to 4.2 Å apart.", "This is the lowest state found from 16 collinear starts. The list's distances and energies, per Gd, are from rougher runs with fewer k-points, on the structure relaxed from parallel spins. With the full k-points, and relaxed only where that promised a gain, this state lies 0.6 meV per Gd below parallel spins. Relaxing this order promised next to no gain, so its structure is the one to which the parallel start relaxed. The list leaves out further states, from −0.4 up."]}}